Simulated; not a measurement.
{"material": "P-4m2 HgCdTe₂(100) [zincblende (110)] on Fdd2 Ag₂O₃(110)", "family": "junctions of semiconductors and insulators", "design": {"substrate": "Ag2O3", "film": "HgCdTe2", "fit": 1}, "method": "One abrupt interface between two stoichiometric slabs in vacuum, at 0 K, with the film strained to the substrate. Indices are on the axes of each space group's standard setting. Each crystal was relaxed beforehand in r²SCAN+rVV10 in VASP. The learned potential PET-MAD ranked its faces and endings, and with D3 chose the arrangement, and but for magnetic metals and some other magnets set the film's thinning and inner displacements and each slab's far face, which DFT holds as they are. r²SCAN+rVV10 in our DFT code (PAW, 480 eV, dipole correction) relaxed up to 6 Å on each side of the interface, and the same atoms of each slab alone, for up to three pairs of endings. The values are those of the pair with the highest work of separation less the cost of its two cuts, which is the potential's less what the bare slabs gain in DFT. Band edges are those of the unstrained bulk crystals in HSE06, plus any spin–orbit shift from r²SCAN in VASP, lined up by the atoms' potentials in each slab's middle, and followed to the interface along any field there.", "check_against_measurements": {"summary": "The valence offsets were compared with published measurements on 103 pairs, whatever face was measured, and the conduction offsets on 40, many of them derived from measured gaps. They were 0.91 and 0.93 eV off (root mean square). Half of the valence offsets were within 0.38 eV, but 19 missed by over 1 eV, and the worst by 3.9 eV. Sorted afterwards, those with a face that is said to be made neutral by a partly filled plane, or with a warning of a field, did no better than predicting no change, and those with a gap of over 6 eV were about 1.2 eV off. The work and the dipole are unchecked. About a fifth of the library was added after this comparison: most of its magnets, ordered alloys and semimetals, every crystal of over 24 atoms, and those with Pr, Nd or a noble gas.", "properties": {"valence offset": {"bar": "missed, with a mean error in a change of 0.92 eV, against a bar of 0.35 and 1.76 for predicting no change", "least_change_taken_as_resolved": "0.95 eV"}, "conduction offset": {"bar": "missed, with a mean error in a change of 0.70 eV, against a bar of 0.35 and 1.42 for predicting no change", "least_change_taken_as_resolved": "0.95 eV"}}}, "known_limit": "Our DFT code often warns that a k-mesh, which is shifted off Γ, lacks the crystal's symmetry. For 107 bulk crystals with that warning, the HSE06 gaps were within 0.1 eV of VASP's. Its effect on the slabs is untested.", "warnings": ["Spin–orbit coupling may close or invert HgCdTe₂'s gap, which these edges don't allow for, so they may be out by a few tenths of an eV.", "Under this face, HgCdTe₂'s ordered cell has planes with unlike shares of Hg and Cd, where a random alloy's are alike. So its bare levels and the values belong to this ordering and ending, and needn't be the alloy's.", "HgCdTe₂ is a small ordered cell, which stands for a crystal whose mixed atoms are usually disordered. Its gap and band edges may differ from a random one's by a few tenths of an eV.", "Nothing tests how far the two crystals would react in time, or whether this interface could be grown. Other faces, endings or oxygen contents can give very different values."], "caution": "Some of these results are doubtful; see the notes after them.", "substrate": {"formula": "Ag2O3", "space_group": "Fdd2", "lattice_lengths_A": [10.478, 12.9, 3.621], "face": "(110)", "cells_in_the_ending": 1, "outer_planes_before_relaxing": "O, Ag at 0.7 Å, AgO₂ at 1.4 Å, AgO₂ at 2.7 Å (the cut goes through a plane of O₂, and leaves it partly filled, with O)", "on_the_relaxed_bare_face": "each element's outermost atom lies at a depth of 0.0 Å for O and 0.9 Å for Ag", "hse06_gap_eV": 1.7, "r2scan_rvv10_gap_without_spin_orbit_coupling_eV": 0.71, "spin_orbit_coupling_included": true, "bare_ionisation_energy_eV": 8.02, "bare_electron_affinity_eV": 6.32}, "film": {"formula": "HgCdTe2", "space_group": "P-4m2", "lattice_lengths_A": [4.609, 4.609, 6.555], "face": "(100)", "cells_in_the_ending": 1, "outer_planes_before_relaxing": "CdTe, HgTe at 2.3 Å", "on_the_relaxed_bare_face": "each element's outermost atom lies at a depth of 0.0 Å for Te, 0.8 Å for Cd and 2.4 Å for Hg", "note": "The lattice lengths are the unstrained crystal's, and the bare levels the strained film's.", "hse06_gap_eV": 0.43, "r2scan_rvv10_gap_without_spin_orbit_coupling_eV": 0.29, "spin_orbit_coupling_included": true, "bare_ionisation_energy_eV": 5.09, "bare_electron_affinity_eV": 4.66}, "fit": "3 cells of HgCdTe₂(100) on 3 of Ag₂O₃(110), with [011] along [1-10], in 90.3 Å² and 240 atoms; the film is strained by +3.7% and −4.0% in the plane and +0.1% along its normal", "values": {"valence_offset_eV": 1.31, "conduction_offset_eV": 0.04, "work_of_separation_J_per_m2": 2.58, "shortest_distance_across_A": 1.86, "interface_dipole_eV": -1.62, "alignment": "between types I and II, as the two conduction edges are nearly level"}, "standard_errors": {"valence_offset_eV": 0.06, "conduction_offset_eV": 0.06, "interface_dipole_eV": 0.06}, "definitions": {"valence_offset_eV": "The film's valence edge less the substrate's.", "conduction_offset_eV": "The film's conduction edge less the substrate's.", "work_of_separation_J_per_m2": "The energy to part the interface into two relaxed slabs, with the film still strained.", "shortest_distance_across_A": "The shortest distance between an atom of the substrate and one of the film.", "interface_dipole_eV": "How far joining raises the film's levels against the substrate's, from where a common vacuum level puts them.", "standard_errors": "Rough allowances for tied endings, a field in a slab, charge in r²SCAN's bands or a semimetal's gap on the k-mesh. They aren't statistical, and leave out the method's own error."}, "search": ["the learned potential PET-MAD, with D3's dispersion, relaxed 64 placings of 2 pairs of endings, and has a work of separation of 2.68 J/m² for this one", "Ag₂O₃ ends, before relaxing and in one cell of its face, in O, Ag at 0.7 Å, AgO₂ at 1.4 Å, AgO₂ at 2.7 Å (the cut goes through a plane of O₂, and leaves it partly filled, with O)", "HgCdTe₂ ends, before relaxing and in one cell of its face, in CdTe, HgTe at 2.3 Å", "HgCdTe₂'s indices are on its ordered cell's axes, and its (100) is the (110) face of its parent zincblende"], "other_endings": ["in the same DFT with HgCdTe₂ ending in HgTe, CdTe at 2.3 Å, which ranks 0.56 J/m² behind: valence offset +0.36 eV, conduction offset −0.91 eV, dipole −2.44 eV and work of separation 2.02 J/m², with a bare ionisation energy of 5.21 eV for HgCdTe₂ and Te–O nearest across (its joined cell's furthest atom, of O, moved 3.16 Å; less sure, for a field in a slab, charge in r²SCAN's own bands, states deep in a bare slab's gap, a rearranged joined cell and the start of a reaction or of mixing)"], "bonding": "shortest distance across 1.86 Å (Te–O, the film's atom first); contacts within 1.17 times their covalent radii and 0.7 Å of both atoms' shortest: Te–O 6.6 per nm² at 1.86–2.37 Å, Cd–O 10.0 per nm² at 2.13–2.39 Å, Te–Ag 2.2 per nm² at 2.63–2.66 Å, Cd–Ag 1.1 per nm² at 2.85 Å", "structure": {"cell_A": [[0.0, 8.309, 0.0], [-10.863, 0.0, 0.0], [0.0, 0.0, 60.48]], "symbols": "O Ag O Ag O O Ag O Ag O O Ag O Ag O O Ag O Ag O O Ag O Ag O O Ag O Ag O O Ag O Ag O O Ag O Ag O O Ag O Ag O O Ag O Ag O O Ag O Ag O O Ag O Ag O O Ag O Ag O O Ag O Ag O O Ag O Ag O O Ag O Ag O O Ag O Ag O O Ag O Ag O O Ag O Ag O O Ag O Ag O O Ag O Ag O O Ag O Ag O O Ag O Ag O O Ag O Ag O O Ag O Ag O O Ag O Ag O O Ag O Ag O O Ag O Ag O O Ag O Ag O O Ag O Ag O O Ag O Ag O O Ag O Ag O O Ag O Ag O O Ag O Ag O O Ag O Ag O O Ag O Ag O Hg Te Cd Te Hg Te Cd Te Hg Te Cd Te Hg Te Cd Te Hg Te Cd Te Hg Te Cd Te Hg Te Cd Te Hg Te Cd Te Hg Te Cd Te Hg Te Cd Te Hg Te Cd Te Hg Te Cd Te Hg Te Cd Te Hg Te Cd Te Hg Te Cd Te", "substrate_atoms": 180, "positions_from_the_learned_potential_A": [[-3.94, 2.69, 7.16], [-5.73, 2.51, 7.87], [-5.89, 4.85, 8.47], [-5.65, 6.9, 8.71], [-5.06, 0.57, 8.65], [-6.78, 2.49, 9.79], [-7.27, 4.43, 9.85], [-3.98, 6.42, 9.98], [-4.56, 1.22, 10.5], [-5.8, 8.16, 11.21], [-4.93, 4.09, 11.31], [-4.52, 6.85, 11.91], [-4.04, 1.68, 12.44], [-7.24, 3.65, 12.69], [-6.75, 5.61, 12.74], [-4.94, 7.49, 13.8], [-5.43, 1.15, 13.85], [-5.84, 3.11, 14.08], [-6.33, 6.24, 14.61], [-3.96, 4.9, 15.3], [-6.68, 0.75, 15.3], [-6.33, 3.56, 16.0], [-5.84, 6.69, 16.53], [-5.43, 0.34, 16.76], [-4.94, 2.31, 16.81], [-6.75, 4.19, 17.87], [-7.24, 6.16, 17.92], [-4.03, 8.12, 18.15], [-4.52, 2.94, 18.67], [-5.77, 1.6, 19.37], [-4.87, 5.75, 19.37], [-4.52, 0.26, 20.06], [-4.03, 3.39, 20.59], [-7.24, 5.35, 20.82], [-6.75, 7.32, 20.87], [-4.94, 0.89, 21.93], [-5.43, 2.86, 21.98], [-5.84, 4.81, 22.21], [-6.33, 7.95, 22.74], [-3.96, 6.61, 23.44], [-6.68, 2.45, 23.44], [-6.33, 5.27, 24.13], [-5.84, 0.09, 24.66], [-5.43, 2.05, 24.89], [-4.94, 4.02, 24.94], [-6.78, 5.89, 26.0], [-7.26, 7.87, 26.0], [-4.02, 1.55, 26.29], [-4.62, 4.74, 26.81], [-5.86, 3.37, 27.6], [-4.94, 7.56, 27.43], [-4.51, 1.99, 28.22], [-4.42, 5.3, 28.76], [-7.52, 7.15, 28.96], [-6.85, 0.7, 29.01], [-4.86, 2.71, 30.1], [-6.36, 4.04, 29.62], [-7.12, 7.01, 31.02], [-5.93, 0.9, 30.99], [-6.89, 4.53, 31.79], [-0.32, 2.69, 7.16], [-2.11, 2.51, 7.87], [-2.26, 4.85, 8.47], [-2.02, 6.9, 8.71], [-1.43, 0.57, 8.65], [-3.16, 2.49, 9.79], [-3.65, 4.43, 9.85], [-0.35, 6.42, 9.98], [-0.94, 1.22, 10.5], [-2.18, 8.16, 11.21], [-1.31, 4.09, 11.31], [-0.89, 6.85, 11.91], [-0.42, 1.68, 12.44], [-3.62, 3.65, 12.69], [-3.13, 5.61, 12.74], [-1.32, 7.49, 13.8], [-1.81, 1.15, 13.85], [-2.22, 3.11, 14.08], [-2.71, 6.24, 14.61], [-0.34, 4.9, 15.3], [-3.06, 0.75, 15.3], [-2.71, 3.56, 16.0], [-2.22, 6.69, 16.53], [-1.81, 0.34, 16.76], [-1.32, 2.31, 16.81], [-3.13, 4.19, 17.87], [-3.62, 6.16, 17.92], [-0.41, 8.12, 18.15], [-0.9, 2.94, 18.67], [-2.15, 1.6, 19.37], [-1.25, 5.75, 19.37], [-0.9, 0.26, 20.06], [-0.41, 3.39, 20.59], [-3.62, 5.35, 20.82], [-3.13, 7.32, 20.87], [-1.32, 0.89, 21.93], [-1.81, 2.86, 21.98], [-2.22, 4.81, 22.21], [-2.71, 7.95, 22.74], [-0.34, 6.61, 23.44], [-3.06, 2.45, 23.44], [-2.71, 5.27, 24.13], [-2.22, 0.09, 24.66], [-1.81, 2.05, 24.89], [-1.32, 4.02, 24.94], [-3.17, 5.91, 26.0], [-3.64, 7.89, 26.02], [-0.39, 1.51, 26.25], [-0.99, 4.68, 26.85], [-2.33, 3.41, 27.6], [-1.32, 7.4, 27.42], [-1.17, 1.88, 28.19], [-0.68, 5.18, 28.85], [-3.85, 7.18, 29.02], [-3.13, 0.79, 29.04], [-1.14, 2.88, 30.81], [-2.74, 4.26, 29.76], [-3.2, 6.42, 30.84], [-2.89, 1.36, 31.18], [-1.57, 4.74, 32.86], [-7.56, 2.69, 7.16], [-9.35, 2.51, 7.87], [-9.51, 4.85, 8.47], [-9.27, 6.9, 8.71], [-8.68, 0.57, 8.65], [-10.4, 2.49, 9.79], [-0.03, 4.43, 9.85], [-7.6, 6.42, 9.98], [-8.18, 1.22, 10.5], [-9.42, 8.16, 11.21], [-8.55, 4.09, 11.31], [-8.14, 6.85, 11.91], [-7.66, 1.68, 12.44], [-10.86, 3.65, 12.69], [-10.37, 5.61, 12.74], [-8.56, 7.49, 13.8], [-9.05, 1.15, 13.85], [-9.47, 3.11, 14.08], [-9.95, 6.24, 14.61], [-7.58, 4.9, 15.3], [-10.3, 0.75, 15.3], [-9.95, 3.56, 16.0], [-9.47, 6.69, 16.53], [-9.05, 0.34, 16.76], [-8.56, 2.31, 16.81], [-10.37, 4.19, 17.87], [-10.86, 6.16, 17.92], [-7.66, 8.12, 18.15], [-8.14, 2.94, 18.67], [-9.4, 1.6, 19.37], [-8.49, 5.75, 19.37], [-8.14, 0.26, 20.06], [-7.66, 3.39, 20.59], [-10.86, 5.35, 20.82], [-10.37, 7.32, 20.87], [-8.56, 0.89, 21.93], [-9.05, 2.86, 21.98], [-9.47, 4.81, 22.21], [-9.95, 7.95, 22.74], [-7.58, 6.61, 23.44], [-10.3, 2.45, 23.44], [-9.95, 5.27, 24.13], [-9.47, 0.09, 24.66], [-9.05, 2.05, 24.89], [-8.56, 4.02, 24.94], [-10.4, 5.86, 26.01], [-0.0, 7.85, 26.03], [-7.66, 1.52, 26.3], [-8.22, 4.69, 26.82], [-9.46, 3.32, 27.55], [-8.59, 7.43, 27.35], [-8.18, 1.95, 28.23], [-7.9, 5.2, 28.8], [-0.27, 7.12, 29.05], [-10.72, 0.72, 29.09], [-8.5, 2.55, 30.19], [-9.98, 4.05, 29.68], [-10.27, 7.08, 31.03], [-9.4, 0.74, 30.87], [-9.82, 3.76, 32.51], [-9.18, 7.88, 52.5], [-8.22, 2.01, 53.32], [-8.98, 3.21, 50.89], [-8.16, 5.96, 50.77], [-8.98, 7.46, 48.51], [-8.18, 1.89, 48.5], [-8.98, 3.31, 46.2], [-8.16, 6.04, 46.2], [-8.98, 7.46, 43.89], [-8.18, 1.89, 43.89], [-8.98, 3.31, 41.58], [-8.16, 6.04, 41.59], [-8.98, 7.46, 39.28], [-8.18, 1.89, 39.28], [-8.98, 3.31, 36.97], [-8.16, 6.04, 36.98], [-8.76, 6.88, 34.33], [-8.13, 1.53, 34.87], [-7.84, 2.6, 32.35], [-8.54, 5.79, 31.67], [-1.94, 5.11, 52.5], [-0.97, 7.55, 53.32], [-1.74, 0.44, 50.89], [-0.92, 3.19, 50.77], [-1.74, 4.69, 48.51], [-0.94, 7.43, 48.5], [-1.74, 0.54, 46.2], [-0.92, 3.27, 46.2], [-1.74, 4.69, 43.89], [-0.94, 7.43, 43.89], [-1.74, 0.54, 41.58], [-0.92, 3.27, 41.59], [-1.74, 4.69, 39.28], [-0.94, 7.43, 39.28], [-1.74, 0.54, 36.97], [-0.92, 3.27, 36.98], [-1.95, 5.23, 35.25], [-0.71, 7.62, 34.64], [-1.44, 6.83, 31.96], [-0.71, 3.09, 32.64], [-5.56, 2.34, 52.5], [-4.6, 4.78, 53.32], [-5.36, 5.98, 50.89], [-4.54, 0.42, 50.77], [-5.36, 1.92, 48.51], [-4.56, 4.66, 48.5], [-5.36, 6.08, 46.2], [-4.54, 0.5, 46.2], [-5.36, 1.92, 43.89], [-4.56, 4.66, 43.89], [-5.36, 6.08, 41.58], [-4.54, 0.5, 41.59], [-5.36, 1.92, 39.28], [-4.56, 4.66, 39.28], [-5.36, 6.08, 36.97], [-4.54, 0.5, 36.98], [-5.39, 2.25, 34.87], [-4.64, 4.86, 34.56], [-5.11, 6.0, 31.84], [-4.37, 0.32, 33.06]], "relaxed_positions_A": [[-3.94, 2.69, 7.16], [-5.73, 2.51, 7.87], [-5.89, 4.85, 8.47], [-5.65, 6.9, 8.71], [-5.06, 0.57, 8.65], [-6.78, 2.49, 9.79], [-7.27, 4.43, 9.85], [-3.98, 6.42, 9.98], [-4.56, 1.22, 10.5], [-5.8, 8.16, 11.21], [-4.93, 4.09, 11.31], [-4.52, 6.85, 11.91], [-4.04, 1.68, 12.44], [-7.24, 3.65, 12.69], [-6.75, 5.61, 12.74], [-4.94, 7.49, 13.8], [-5.43, 1.15, 13.85], [-5.84, 3.11, 14.08], [-6.33, 6.24, 14.61], [-3.96, 4.9, 15.3], [-6.68, 0.75, 15.3], [-6.33, 3.56, 16.0], [-5.84, 6.69, 16.53], [-5.43, 0.34, 16.76], [-4.94, 2.31, 16.81], [-6.75, 4.19, 17.87], [-7.24, 6.16, 17.92], [-4.03, 8.12, 18.15], [-4.52, 2.94, 18.67], [-5.77, 1.6, 19.37], [-4.87, 5.75, 19.37], [-4.52, 0.26, 20.06], [-4.03, 3.39, 20.59], [-7.24, 5.35, 20.82], [-6.75, 7.32, 20.87], [-4.94, 0.89, 21.93], [-5.43, 2.86, 21.98], [-5.84, 4.81, 22.21], [-6.33, 7.95, 22.74], [-3.96, 6.61, 23.44], [-6.68, 2.45, 23.44], [-6.33, 5.27, 24.13], [-5.84, 0.09, 24.66], [-5.43, 2.05, 24.89], [-4.94, 4.02, 24.94], [-6.79, 5.89, 25.99], [-7.25, 7.87, 26.01], [-4.03, 1.54, 26.29], [-4.61, 4.72, 26.81], [-5.85, 3.36, 27.59], [-4.93, 7.57, 27.42], [-4.51, 1.98, 28.21], [-4.41, 5.29, 28.74], [-7.51, 7.12, 28.97], [-6.87, 0.68, 29.05], [-4.88, 2.69, 30.09], [-6.36, 4.04, 29.59], [-7.03, 7.01, 31.02], [-5.86, 0.86, 30.97], [-6.86, 4.51, 31.8], [-0.32, 2.69, 7.16], [-2.11, 2.51, 7.87], [-2.26, 4.85, 8.47], [-2.02, 6.9, 8.71], [-1.43, 0.57, 8.65], [-3.16, 2.49, 9.79], [-3.65, 4.43, 9.85], [-0.35, 6.42, 9.98], [-0.94, 1.22, 10.5], [-2.18, 8.16, 11.21], [-1.31, 4.09, 11.31], [-0.89, 6.85, 11.91], [-0.42, 1.68, 12.44], [-3.62, 3.65, 12.69], [-3.13, 5.61, 12.74], [-1.32, 7.49, 13.8], [-1.81, 1.15, 13.85], [-2.22, 3.11, 14.08], [-2.71, 6.24, 14.61], [-0.34, 4.9, 15.3], [-3.06, 0.75, 15.3], [-2.71, 3.56, 16.0], [-2.22, 6.69, 16.53], [-1.81, 0.34, 16.76], [-1.32, 2.31, 16.81], [-3.13, 4.19, 17.87], [-3.62, 6.16, 17.92], [-0.41, 8.12, 18.15], [-0.9, 2.94, 18.67], [-2.15, 1.6, 19.37], [-1.25, 5.75, 19.37], [-0.9, 0.26, 20.06], [-0.41, 3.39, 20.59], [-3.62, 5.35, 20.82], [-3.13, 7.32, 20.87], [-1.32, 0.89, 21.93], [-1.81, 2.86, 21.98], [-2.22, 4.81, 22.21], [-2.71, 7.95, 22.74], [-0.34, 6.61, 23.44], [-3.06, 2.45, 23.44], [-2.71, 5.27, 24.13], [-2.22, 0.09, 24.66], [-1.81, 2.05, 24.89], [-1.32, 4.02, 24.94], [-3.18, 5.91, 25.99], [-3.62, 7.9, 26.02], [-0.4, 1.52, 26.26], [-0.99, 4.67, 26.84], [-2.31, 3.41, 27.62], [-1.31, 7.39, 27.4], [-1.17, 1.86, 28.19], [-0.72, 5.17, 28.84], [-3.83, 7.16, 28.99], [-3.13, 0.76, 29.04], [-0.97, 2.81, 30.86], [-2.74, 4.18, 29.86], [-3.17, 6.4, 30.78], [-2.81, 1.41, 31.17], [-1.57, 4.72, 32.81], [-7.56, 2.69, 7.16], [-9.35, 2.51, 7.87], [-9.51, 4.85, 8.47], [-9.27, 6.9, 8.71], [-8.68, 0.57, 8.65], [-10.4, 2.49, 9.79], [-0.03, 4.43, 9.85], [-7.6, 6.42, 9.98], [-8.18, 1.22, 10.5], [-9.42, 8.16, 11.21], [-8.55, 4.09, 11.31], [-8.14, 6.85, 11.91], [-7.66, 1.68, 12.44], [-10.86, 3.65, 12.69], [-10.37, 5.61, 12.74], [-8.56, 7.49, 13.8], [-9.05, 1.15, 13.85], [-9.47, 3.11, 14.08], [-9.95, 6.24, 14.61], [-7.58, 4.9, 15.3], [-10.3, 0.75, 15.3], [-9.95, 3.56, 16.0], [-9.47, 6.69, 16.53], [-9.05, 0.34, 16.76], [-8.56, 2.31, 16.81], [-10.37, 4.19, 17.87], [-10.86, 6.16, 17.92], [-7.66, 8.12, 18.15], [-8.14, 2.94, 18.67], [-9.4, 1.6, 19.37], [-8.49, 5.75, 19.37], [-8.14, 0.26, 20.06], [-7.66, 3.39, 20.59], [-10.86, 5.35, 20.82], [-10.37, 7.32, 20.87], [-8.56, 0.89, 21.93], [-9.05, 2.86, 21.98], [-9.47, 4.81, 22.21], [-9.95, 7.95, 22.74], [-7.58, 6.61, 23.44], [-10.3, 2.45, 23.44], [-9.95, 5.27, 24.13], [-9.47, 0.09, 24.66], [-9.05, 2.05, 24.89], [-8.56, 4.02, 24.94], [-10.41, 5.87, 26.0], [0.0, 7.85, 26.03], [-7.67, 1.52, 26.3], [-8.21, 4.67, 26.82], [-9.45, 3.3, 27.56], [-8.57, 7.43, 27.36], [-8.17, 1.92, 28.23], [-7.92, 5.17, 28.83], [-0.28, 7.1, 29.04], [-10.73, 0.7, 29.08], [-8.56, 2.53, 30.17], [-10.06, 4.02, 29.68], [-10.32, 7.08, 31.0], [-9.42, 0.72, 30.86], [-9.75, 3.83, 32.58], [-9.15, 7.86, 52.48], [-8.19, 1.99, 53.3], [-8.95, 3.19, 50.87], [-8.13, 5.94, 50.76], [-8.95, 7.45, 48.49], [-8.15, 1.87, 48.48], [-8.95, 3.29, 46.18], [-8.13, 6.02, 46.18], [-8.95, 7.45, 43.88], [-8.15, 1.87, 43.87], [-8.95, 3.29, 41.57], [-8.13, 6.02, 41.57], [-8.95, 7.45, 39.27], [-8.15, 1.87, 39.26], [-8.95, 3.29, 36.95], [-8.13, 6.02, 36.96], [-8.71, 6.83, 34.29], [-8.12, 1.49, 34.84], [-7.83, 2.58, 32.32], [-8.45, 5.78, 31.67], [-1.91, 5.09, 52.48], [-0.94, 7.53, 53.3], [-1.7, 0.42, 50.87], [-0.89, 3.17, 50.76], [-1.71, 4.68, 48.49], [-0.91, 7.41, 48.48], [-1.71, 0.52, 46.18], [-0.89, 3.25, 46.18], [-1.71, 4.68, 43.88], [-0.91, 7.41, 43.87], [-1.71, 0.52, 41.57], [-0.89, 3.25, 41.57], [-1.71, 4.68, 39.27], [-0.91, 7.41, 39.26], [-1.71, 0.52, 36.95], [-0.89, 3.25, 36.96], [-1.96, 5.2, 35.23], [-0.66, 7.57, 34.64], [-1.45, 6.84, 31.97], [-0.63, 3.12, 32.69], [-5.53, 2.32, 52.48], [-4.56, 4.76, 53.3], [-5.33, 5.96, 50.87], [-4.51, 0.4, 50.76], [-5.33, 1.91, 48.49], [-4.53, 4.64, 48.48], [-5.33, 6.06, 46.18], [-4.51, 0.48, 46.18], [-5.33, 1.91, 43.88], [-4.53, 4.64, 43.87], [-5.33, 6.06, 41.57], [-4.51, 0.48, 41.57], [-5.33, 1.91, 39.27], [-4.53, 4.64, 39.26], [-5.33, 6.06, 36.95], [-4.51, 0.48, 36.96], [-5.4, 2.22, 34.88], [-4.63, 4.83, 34.54], [-5.03, 6.01, 31.86], [-4.29, 0.35, 33.06]], "largest_force_eV_per_A": 0.033}, "notes_on_the_results": {"warnings": ["The slab of Ag₂O₃ carries a field, by which its levels are put 0.37 eV lower at the interface than in its middle. The values are less sure for that.", "Alone, the slab of Ag₂O₃ has states deep in its gap, as a face that isn't fully reconstructed does. Its bare levels, the dipole and the work may therefore be far from a real surface's, and so may the line-up where the crystals hardly bond.", "The joined cell has next to no gap in r²SCAN, so the offsets depend on how the states there are filled.", "The joined cell has rearranged, moving an atom of O in Ag₂O₃ by 2.0 Å and an atom of Cd in HgCdTe₂ by 2.0 Å, and another search could end elsewhere.", "The crystals have begun to react or mix, and the values include that. These atoms have lost at least half of their shortest bonds to their own crystal, and are bonded to the other: 2 O of Ag₂O₃ (from Ag to Te) and 1 Te of HgCdTe₂ (from Cd to O)."]}, "run_times": ["structure search with the learned potential PET-MAD and D3 (240 atoms): 810 s on 16 vCPUs (AMD EPYC).", "r²SCAN+rVV10 potentials and edges of a bulk crystal in our DFT code, 2 runs (4 to 10 atoms): 4 to 10 s each on 16 vCPUs (AMD EPYC, Intel Xeon).", "HSE06 band edges of a bulk crystal in our DFT code, 2 runs (4 to 10 atoms): 8 to 29 s each on 16 vCPUs (AMD EPYC, Intel Xeon).", "r²SCAN+rVV10 relaxation of a slab in our DFT code, 5 runs (60 to 240 atoms): 57 to 2,224 s each on 16 vCPUs (AMD EPYC, Intel Xeon).", "r²SCAN+rVV10 single point of a slab in our DFT code, 5 runs (60 to 240 atoms): 89 to 986 s each on 16 vCPUs (AMD EPYC, Intel Xeon)."]}